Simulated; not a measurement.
{"material": "amorphous Si₇₀Sc₂₄Ti₆ oxynitride with 37% N", "family": "silicate, aluminate and oxynitride glasses", "design": {"Al": 0, "Mg": 0, "Sr": 0, "La": 0, "Y": 0, "Sc": 24, "Ta": 0, "Ti": 6, "nitrogen": 37}, "nominal_atomic_percent": {"Si": 27.06, "Sc": 9.28, "Ti": 2.32, "O": 38.64, "N": 22.7}, "method": "One small cell of this glass, which a learned potential quenched from the melt. r²SCAN in the DFT code relaxed the atoms without spin, in a cell whose volume the potential had set, and HSE06 was run on the result. A gap lies between a cell's highest filled and lowest empty levels at Γ, so tail and defect states count. The formation energy is from the elements' crystals and O₂ and N₂ molecules, with no correction. The quench is many orders of magnitude faster than any real melt's, and the glass has no hydrogen or pores, so a deposited film may be denser or lighter. This composition may crystallise, unmix or lose nitrogen when it is really melted.", "check_against_measurements": "None of these values has been checked against measurements.", "atoms_in_the_cell": {"N": 19, "O": 32, "Sc": 7, "Si": 23, "Ti": 2}, "shows_crystalline_order": false, "formation_energy_ev_per_atom": -2.32, "r2scan_gap_ev": 2.369, "hse06_gap_ev": 3.459, "relaxation": {"converged": true, "steps": 7, "energy_change_ev": -0.193, "largest_force_left_ev_per_angstrom": 0.048}, "structure_from_the_learned_potential": {"cubic_cell_side_angstrom": 10.16, "positions_angstrom": {"N": [[3.33, 5.904, 0.71], [6.176, 1.839, 9.18], [9.32, 5.765, 7.27], [7.998, 2.801, 1.028], [2.511, 10.106, 3.224], [3.977, 1.84, 0.899], [3.933, 5.46, 7.587], [3.605, 2.541, 3.715], [8.662, 7.099, 4.403], [0.364, 5.461, 3.055], [1.358, 4.217, 7.935], [0.846, 8.518, 6.815], [2.306, 0.657, 5.764], [5.503, 4.049, 9.995], [2.83, 7.837, 8.984], [1.416, 0.087, 8.693], [5.031, 7.539, 6.745], [5.15, 5.027, 4.937], [2.946, 5.356, 3.65]], "O": [[7.994, 6.421, 9.473], [6.638, 7.937, 2.835], [1.433, 7.732, 4.137], [3.563, 2.776, 8.496], [1.536, 7.799, 1.332], [5.298, 6.847, 9.454], [3.027, 3.613, 5.967], [6.655, 5.419, 7.147], [6.763, 9.451, 0.034], [8.867, 9.452, 3.17], [6.798, 9.111, 5.086], [0.535, 0.452, 1.234], [0.089, 7.775, 9.364], [0.142, 5.195, 0.065], [5.977, 2.933, 2.746], [9.563, 1.052, 5.832], [8.441, 0.498, 8.721], [0.069, 2.385, 9.483], [1.131, 5.81, 5.726], [0.895, 2.096, 3.888], [7.887, 7.973, 7.033], [8.005, 3.952, 8.77], [7.851, 4.853, 2.909], [1.892, 3.442, 0.434], [5.122, 0.392, 2.834], [6.078, 9.836, 7.59], [8.43, 2.461, 3.768], [4.049, 8.525, 1.345], [5.828, 5.989, 1.592], [8.893, 6.958, 1.533], [9.841, 3.6, 5.722], [4.193, 8.245, 3.945]], "Sc": [[1.95, 1.341, 0.14], [9.063, 1.111, 0.324], [6.798, 7.681, 0.833], [1.902, 4.887, 1.778], [0.645, 9.122, 2.583], [2.686, 8.823, 5.262], [5.005, 6.456, 3.374]], "Si": [[4.162, 7.054, 8.23], [3.022, 4.015, 7.54], [9.683, 2.28, 4.777], [7.755, 8.513, 3.877], [8.962, 6.037, 3.044], [4.919, 5.539, 0.336], [2.92, 7.547, 0.57], [9.498, 6.617, 0.018], [6.847, 0.292, 8.897], [1.472, 6.091, 4.147], [5.234, 5.744, 6.448], [7.036, 3.203, 9.849], [7.919, 5.416, 8.113], [3.99, 9.393, 2.766], [4.69, 2.538, 9.7], [3.726, 4.088, 4.555], [4.69, 1.953, 2.463], [6.437, 8.611, 6.597], [1.298, 8.553, 8.524], [2.362, 1.383, 4.187], [7.581, 3.248, 2.605], [0.751, 3.825, 9.479], [0.33, 4.722, 6.661]], "Ti": [[0.83, 0.378, 6.883], [9.425, 7.369, 6.228]]}}, "structure_relaxed_by_dft": {"cubic_cell_side_angstrom": 10.16, "positions_angstrom": {"N": [[3.339, 5.885, 0.755], [6.17, 1.834, 9.195], [9.305, 5.734, 7.216], [7.993, 2.782, 1.035], [2.511, 10.089, 3.292], [3.966, 1.865, 0.905], [3.948, 5.46, 7.581], [3.581, 2.549, 3.722], [8.653, 7.113, 4.372], [0.356, 5.44, 3.062], [1.36, 4.239, 7.936], [0.871, 8.516, 6.81], [2.23, 0.667, 5.782], [5.518, 4.048, 10.01], [2.854, 7.814, 8.997], [1.457, 0.072, 8.706], [5.104, 7.518, 6.766], [5.129, 5.039, 4.939], [2.926, 5.356, 3.664]], "O": [[8.007, 6.434, 9.433], [6.627, 7.977, 2.804], [1.378, 7.746, 4.128], [3.56, 2.798, 8.511], [1.519, 7.761, 1.341], [5.298, 6.83, 9.471], [2.989, 3.626, 5.976], [6.645, 5.394, 7.182], [6.697, 9.427, 0.014], [8.867, 9.478, 3.138], [6.816, 9.104, 5.072], [0.602, 0.472, 1.233], [0.094, 7.779, 9.344], [0.121, 5.2, 0.051], [5.969, 2.934, 2.739], [9.56, 1.059, 5.847], [8.441, 0.477, 8.786], [0.093, 2.376, 9.405], [1.112, 5.849, 5.724], [0.875, 2.084, 3.861], [7.953, 7.982, 7.002], [8.03, 3.931, 8.77], [7.85, 4.841, 2.917], [1.866, 3.458, 0.433], [5.107, 0.404, 2.838], [6.128, 9.835, 7.574], [8.421, 2.443, 3.767], [4.012, 8.546, 1.362], [5.827, 5.995, 1.611], [8.878, 6.954, 1.517], [9.902, 3.591, 5.68], [4.184, 8.239, 3.961]], "Sc": [[1.973, 1.352, 0.101], [9.112, 1.143, 0.342], [6.769, 7.694, 0.821], [1.908, 4.856, 1.81], [0.661, 9.147, 2.569], [2.627, 8.859, 5.249], [4.993, 6.472, 3.389]], "Si": [[4.188, 7.048, 8.23], [3.02, 4.026, 7.553], [9.677, 2.257, 4.77], [7.758, 8.536, 3.84], [8.955, 6.023, 3.041], [4.929, 5.526, 0.356], [2.919, 7.528, 0.595], [9.495, 6.627, 0.004], [6.847, 0.29, 8.906], [1.456, 6.109, 4.135], [5.253, 5.739, 6.451], [7.043, 3.191, 9.847], [7.928, 5.397, 8.108], [3.992, 9.391, 2.791], [4.693, 2.551, 9.706], [3.714, 4.093, 4.572], [4.677, 1.96, 2.469], [6.488, 8.619, 6.588], [1.331, 8.557, 8.518], [2.331, 1.393, 4.214], [7.578, 3.238, 2.609], [0.74, 3.835, 9.48], [0.348, 4.714, 6.635]], "Ti": [[0.781, 0.35, 6.918], [9.449, 7.347, 6.194]]}}, "run_times": ["a learned potential's quench at 7 K/ps in LAMMPS, 4 melts to a run, 4 runs (401 atoms): 4,217 to 4,307 s each on 4 vCPUs (AMD EPYC).", "a learned potential's quench of 6 small cells in LAMMPS (80 atoms): 240 s on 4 vCPUs (AMD EPYC).", "r²SCAN relaxation, 6 runs (80 to 83 atoms): 33 to 73 s each on 16 vCPUs (AMD EPYC, Intel Xeon).", "r²SCAN single point, 6 runs (80 to 83 atoms): 6 to 10 s each on 16 vCPUs (AMD EPYC, Intel Xeon).", "HSE06 single point, 6 runs (80 to 83 atoms): 14 to 51 s each on 16 vCPUs (AMD EPYC, Intel Xeon)."]}